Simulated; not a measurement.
{"series": "added HX (3.5 per nm², or 2/3 for each (1×1) cell of the unreconstructed face), on bare rutile TiO₂(110)", "what_changes": "the halogen X", "about": "These values are gathered from the members' own records, and the series may have further members that aren't given here. A pair of members is compared in the methods that have both. The methods disagree on it if two put it in opposite orders, each by more than any stated margin, and it's otherwise too close to tell if one is within that margin. Signs are counted likewise. A percentage is null where the mean size is within the margin. Agreement between methods doesn't show that they're right.", "quantities": [{"quantity": "the mean energy of HX(g) → HX(surface, split or whole), in eV", "methods_and_checks": ["r²SCAN+rVV10, on the lowest structures that a search on learned potentials and DFT's relaxations found. A mean or a change counts from the starting surface. RPBE, rev-vdW-DF2 and HSE06 are single points on the r²SCAN+rVV10 structures and lattice, and of those only rev-vdW-DF2 has dispersion. The cell keeps the untreated lattice, so a modified layer can be strained. Energies have no zero-point, thermal or spin–orbit terms, and none is a barrier. These values haven't been checked against measurements."], "members": [{"member": "F", "note": "Back bonds broken in the cell: 4. Added atoms that lie beneath a neighbour, other than H on N, O or a halogen: 0. Still whole: 0 of the 4 HF. New bonds among the surface's own atoms: 2 Ti–O. Formed, and still on the surface: 2 H₂O (2 bonded to an atom of the surface).", "r²SCAN+rVV10": -1.63, "RPBE": -0.92, "rev-vdW-DF2": -1.41, "HSE06": -1.33}, {"member": "Cl", "note": "Back bonds broken in the cell: 3. Added atoms that lie beneath a neighbour, other than H on N, O or a halogen: 0. Still whole: 0 of the 4 HCl. New bonds among the surface's own atoms: 1 Ti–O. A structure with no broken back bond, and no added atom beneath a neighbour, is within 0.01 eV for each added atom, which is too near to rank. Formed, and still on the surface: 1 H₂O (1 bonded to an atom of the surface).", "r²SCAN+rVV10": -1.34, "RPBE": -0.48, "rev-vdW-DF2": -1.15, "HSE06": -1.0}, {"member": "Br", "note": "Back bonds broken in the cell: 3. Added atoms that lie beneath a neighbour, other than H on N, O or a halogen: 0. Still whole: 0 of the 4 HBr. New bonds among the surface's own atoms: 1 Ti–O. A structure with no broken back bond, and no added atom beneath a neighbour, is within 0.01 eV for each added atom, which is too near to rank. Formed, and still on the surface: 1 H₂O (1 bonded to an atom of the surface).", "r²SCAN+rVV10": -1.37, "RPBE": -0.47, "rev-vdW-DF2": -1.17, "HSE06": -1.0}], "agreement": {"margin": 0.03, "all methods": {"on_each_member's_sign": {"agree": 3, "disagree": 0}, "on_each_pair's_order": {"agree": 2, "disagree": 0, "too_close_to_tell": 1}}, "RPBE against r²SCAN+rVV10": {"on_each_member's_sign": {"agree": 3, "disagree": 0}, "on_each_pair's_order": {"agree": 2, "disagree": 0, "too_close_to_tell": 1}, "mean_difference": 0.823, "mean_absolute_difference_as_percent_of_the_mean_size": 56.9, "mean_absolute_difference_in_changes_between_members_as_percent_of_their_mean_size": 65.5}, "rev-vdW-DF2 against r²SCAN+rVV10": {"on_each_member's_sign": {"agree": 3, "disagree": 0}, "on_each_pair's_order": {"agree": 2, "disagree": 0, "too_close_to_tell": 1}, "mean_difference": 0.203, "mean_absolute_difference_as_percent_of_the_mean_size": 14.1, "mean_absolute_difference_in_changes_between_members_as_percent_of_their_mean_size": 10.3}, "HSE06 against r²SCAN+rVV10": {"on_each_member's_sign": {"agree": 3, "disagree": 0}, "on_each_pair's_order": {"agree": 2, "disagree": 0, "too_close_to_tell": 1}, "mean_difference": 0.337, "mean_absolute_difference_as_percent_of_the_mean_size": 23.3, "mean_absolute_difference_in_changes_between_members_as_percent_of_their_mean_size": 24.1}}}, {"quantity": "the rise of the vacuum level over the slab's inside, in eV", "methods_and_checks": ["r²SCAN+rVV10, on the lowest structures that a search on learned potentials and DFT's relaxations found. A mean or a change counts from the starting surface. RPBE, rev-vdW-DF2 and HSE06 are single points on the r²SCAN+rVV10 structures and lattice, and of those only rev-vdW-DF2 has dispersion. The cell keeps the untreated lattice, so a modified layer can be strained. Energies have no zero-point, thermal or spin–orbit terms, and none is a barrier. These values haven't been checked against measurements. A rebuilt layer's shift of levels depends on the structure that its search ended in, which all the methods share. In 76 such layers a second search moved it by a mean 22% (0.24 eV) in r²SCAN+rVV10, and by up to 2 eV, with a change of sign. It moved 78 plain overlayers' shifts by a mean 4%, and seven of those by 0.05 to 0.5 eV."], "members": [{"member": "F", "r²SCAN+rVV10": 0.04, "RPBE": 0.07, "rev-vdW-DF2": 0.03, "HSE06": 0.06}, {"member": "Cl", "r²SCAN+rVV10": 0.48, "RPBE": 0.54, "rev-vdW-DF2": 0.42, "HSE06": 0.49}, {"member": "Br", "r²SCAN+rVV10": 0.53, "RPBE": 0.57, "rev-vdW-DF2": 0.43, "HSE06": 0.55}], "agreement": {"margin": 0.03, "all methods": {"on_each_member's_sign": {"agree": 2, "disagree": 0, "too_close_to_tell": 1}, "on_each_pair's_order": {"agree": 2, "disagree": 0, "too_close_to_tell": 1}}, "RPBE against r²SCAN+rVV10": {"on_each_member's_sign": {"agree": 3, "disagree": 0}, "on_each_pair's_order": {"agree": 2, "disagree": 0, "too_close_to_tell": 1}, "mean_difference": 0.0433, "mean_absolute_difference_as_percent_of_the_mean_size": 12.4, "mean_absolute_difference_in_changes_between_members_as_percent_of_their_mean_size": 6.1}, "rev-vdW-DF2 against r²SCAN+rVV10": {"on_each_member's_sign": {"agree": 2, "disagree": 0, "too_close_to_tell": 1}, "on_each_pair's_order": {"agree": 2, "disagree": 0, "too_close_to_tell": 1}, "mean_difference": -0.0567, "mean_absolute_difference_as_percent_of_the_mean_size": 16.2, "mean_absolute_difference_in_changes_between_members_as_percent_of_their_mean_size": 18.4}, "HSE06 against r²SCAN+rVV10": {"on_each_member's_sign": {"agree": 3, "disagree": 0}, "on_each_pair's_order": {"agree": 3, "disagree": 0}, "mean_difference": 0.0167, "mean_absolute_difference_as_percent_of_the_mean_size": 4.8, "mean_absolute_difference_in_changes_between_members_as_percent_of_their_mean_size": 2.0}}}, {"quantity": "the energy to take off H₂O(g), in eV", "methods_and_checks": ["r²SCAN+rVV10. Each value is one local removal from the lowest structure that a search found, with ligands from within 5 Å. What stays behind was only relaxed, so a value is an upper bound, and can jump by several eV between members with the atom that was within reach and how well its hole heals. All the methods share those structures, so their agreement doesn't make such a jump a trend in etching. None has been checked against a measurement. RPBE, rev-vdW-DF2 and HSE06 are single points on the r²SCAN+rVV10 structures and lattice, and of those only rev-vdW-DF2 has dispersion. The cell keeps the untreated lattice, so a modified layer can be strained. Energies have no zero-point, thermal or spin–orbit terms, and none is a barrier."], "members": [{"member": "F", "note": "Bonds cut: 1 Ti–O. It had 2 of its 2 ligands already.", "r²SCAN+rVV10": 1.26, "RPBE": 0.42, "rev-vdW-DF2": 1.07, "HSE06": 0.91}, {"member": "Cl", "note": "Bonds cut: 1 Ti–O. It had 2 of its 2 ligands already.", "r²SCAN+rVV10": 1.47, "RPBE": 0.58, "rev-vdW-DF2": 1.28, "HSE06": 1.12}, {"member": "Br", "note": "Bonds cut: 1 Ti–O. It had 2 of its 2 ligands already.", "r²SCAN+rVV10": 1.49, "RPBE": 0.6, "rev-vdW-DF2": 1.29, "HSE06": 1.14}], "agreement": {"margin": 0.03, "all methods": {"on_each_member's_sign": {"agree": 3, "disagree": 0}, "on_each_pair's_order": {"agree": 2, "disagree": 0, "too_close_to_tell": 1}}, "RPBE against r²SCAN+rVV10": {"on_each_member's_sign": {"agree": 3, "disagree": 0}, "on_each_pair's_order": {"agree": 2, "disagree": 0, "too_close_to_tell": 1}, "mean_difference": -0.873, "mean_absolute_difference_as_percent_of_the_mean_size": 62.1, "mean_absolute_difference_in_changes_between_members_as_percent_of_their_mean_size": 21.7}, "rev-vdW-DF2 against r²SCAN+rVV10": {"on_each_member's_sign": {"agree": 3, "disagree": 0}, "on_each_pair's_order": {"agree": 2, "disagree": 0, "too_close_to_tell": 1}, "mean_difference": -0.193, "mean_absolute_difference_as_percent_of_the_mean_size": 13.7, "mean_absolute_difference_in_changes_between_members_as_percent_of_their_mean_size": 4.3}, "HSE06 against r²SCAN+rVV10": {"on_each_member's_sign": {"agree": 3, "disagree": 0}, "on_each_pair's_order": {"agree": 2, "disagree": 0, "too_close_to_tell": 1}, "mean_difference": -0.35, "mean_absolute_difference_as_percent_of_the_mean_size": 24.9, "mean_absolute_difference_in_changes_between_members_as_percent_of_their_mean_size": 0.0}}}]}